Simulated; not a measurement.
{"formula": "K2VS3", "space_group": "P-1", "property": "effective masses", "method": {"name": "r²SCAN+rVV10 without spin–orbit coupling or phonons, as the bare bands' conductivity masses, averaged over each edge's carriers at 300 K", "program": "The DFT code and BoltzTraP2 26.3.1"}, "notes": ["A carrier's mass is the harmonic mean over directions.", "The distance to the next band is the least at one k-point, among the states within 0.1 eV of the edge.", "Coordinates of k are in the reciprocal axes of the conventional cell."], "caution": "Some of these results are doubtful; see the notes after them.", "structure": {"cell": {"a": 6.672, "b": 7.056, "c": 8.107, "alpha": 73.81, "beta": 68.84, "gamma": 66.21}, "sites": [["K", "2i", 0.086, 0.1911, 0.1426], ["K", "2i", 0.343, 0.5605, 0.3091], ["V", "2i", 0.3761, 0.0517, 0.6695], ["S", "2i", 0.1612, 0.3645, 0.7224], ["S", "2i", 0.275, 0.9438, 0.4875], ["S", "2i", 0.3893, 0.8243, 0.9077]], "relaxed_in": "r²SCAN+rVV10", "starting_structure": "a guess, made by putting other elements into another crystal's structure, and relaxing or resizing it with learned potentials"}, "values": {"electron_mass_mₑ": 3.4, "electron_masses_by_direction_mₑ": {"at 21° from [10−1]": 1.8, "at 18° from b": 4.6, "at 27° from [1−11]": 11}, "electron_density_of_states_mass_mₑ": 3.5, "effective_density_of_conduction_states_at_300_K_per_cm3": 1.6e+20, "conduction_bottom_at": "Γ", "distance_to_the_next_conduction_band_eV": 0.34, "hole_mass_mₑ": 6.4, "hole_masses_by_direction_mₑ": {"at 3° from a": 2.7, "at 18° from [01−1]": 18, "at 10° from [1−1−1]": 25}, "hole_density_of_states_mass_mₑ": 9.1, "effective_density_of_valence_states_at_300_K_per_cm3": 6.9e+20, "valence_top_at": "zone-boundary point k = (0.5, 0.5, 0.5)", "distance_to_the_next_valence_band_eV": 1.18}, "ground_state": {"method": "r²SCAN+rVV10", "program": "dft", "energy_above_hull_meV_per_atom": 2, "magnetic_order": "none"}, "notes_on_the_results": {"notes": ["The gap of these bands, 0.90 eV, is well under HSE06's with spin–orbit coupling, 2.05, so their edges may be other states than the real ones, or have other shapes.", "The remaining notes are on the crystal's structure and ground state.", "At its size, the gap in r²SCAN+rVV10 is typically 20 to 40% too narrow, by our tests, and can be under half the real one."], "on_the_method": {"known_error": "We have no test on bands as narrow as its electrons' and holes', whose masses depend strongly on the functional, and whose real carriers often hop as small polarons."}}, "run_times": {"this_property": ["r²SCAN+rVV10 single point with band energies, 6 runs (12 atoms, 80 k-points): from 8 s (bands at 309 k-points) to 31 s (bands at 320 k-points) on 16 vCPUs, summing to 82 s.", "BoltzTraP2, band interpolation and Boltzmann transport (12 atoms, 3 bands, 393 irreducible k-points): 4 s on 4 vCPUs (AMD EPYC).", "Together these used 22 vCPU-minutes."]}}